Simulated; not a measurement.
{"material": "Ia-3 Sc₂O₃(100) on I4/mmm CaO₂(001)", "family": "junctions of semiconductors and insulators", "design": {"substrate": "CaO2", "film": "Sc2O3", "fit": 1}, "method": "One abrupt interface between two stoichiometric slabs in vacuum, at 0 K, with the film strained to the substrate. Indices are on the axes of each space group's standard setting. Each crystal was relaxed beforehand in r²SCAN+rVV10 in VASP. The learned potential PET-MAD ranked its faces and endings, and with D3 chose the arrangement, and but for magnetic metals and some other magnets set the film's thinning and inner displacements and each slab's far face, which DFT holds as they are. r²SCAN+rVV10 in our DFT code (PAW, 480 eV, dipole correction) relaxed up to 6 Å on each side of the interface, and the same atoms of each slab alone, for up to three pairs of endings. The values are those of the pair with the highest work of separation less the cost of its two cuts, which is the potential's less what the bare slabs gain in DFT. Band edges are those of the unstrained bulk crystals in HSE06, plus any spin–orbit shift, lined up by the atoms' potentials in each slab's middle, and followed to the interface along any field there.", "check_against_measurements": {"summary": "The valence offsets were compared with published measurements on 103 pairs, whatever face was measured, and the conduction offsets on 40, many of them derived from measured gaps. They were 0.91 and 0.93 eV off (root mean square). Half of the valence offsets were within 0.38 eV, but 19 missed by over 1 eV, and the worst by 3.9 eV. Sorted afterwards, those with a face that is said to be made neutral by a partly filled plane, or with a warning of a field, did no better than predicting no change, and those with a gap of over 6 eV were about 1.2 eV off. The work and the dipole are unchecked. About a fifth of the library was added after this comparison: most of its magnets, ordered alloys and semimetals, every crystal of over 24 atoms, and those with Pr, Nd or a noble gas.", "properties": {"valence offset": {"bar": "missed, with a mean error in a change of 0.92 eV, against a bar of 0.35 and 1.76 for predicting no change", "least_change_taken_as_resolved": "0.95 eV"}, "conduction offset": {"bar": "missed, with a mean error in a change of 0.70 eV, against a bar of 0.35 and 1.42 for predicting no change", "least_change_taken_as_resolved": "0.95 eV"}}}, "known_limit": "Our DFT code often warns that a k-mesh, which is shifted off Γ, lacks the crystal's symmetry. For 107 bulk crystals with that warning, the HSE06 gaps were within 0.1 eV of VASP's. Its effect on the slabs is untested.", "warnings": ["Only those faces of Sc₂O₃ that have small cells were tried, so it may have one of lower energy.", "Nothing tests how far the two crystals would react in time, or whether this interface could be grown. Other faces, endings or oxygen contents can give very different values."], "caution": "Some of these results are doubtful; see the notes after them.", "substrate": {"formula": "CaO2", "space_group": "I4/mmm", "lattice_lengths_A": [3.273, 3.273, 6.634], "face": "(001)", "cells_in_the_ending": 1, "outer_planes_before_relaxing": "O, Ca at 0.8 Å, O at 1.5 Å", "on_the_relaxed_bare_face": "each element's outermost atom lies at a depth of 0.0 Å for O and 0.8 Å for Ca", "hse06_gap_eV": 5.02, "r2scan_rvv10_gap_without_spin_orbit_coupling_eV": 3.51, "spin_orbit_coupling_included": false, "bare_ionisation_energy_eV": 6.44, "bare_electron_affinity_eV": 1.43}, "film": {"formula": "Sc2O3", "space_group": "Ia-3", "lattice_lengths_A": [9.841, 9.841, 9.841], "face": "(100)", "cells_in_the_ending": 1, "outer_planes_before_relaxing": "O, Sc₂ at 1.2 Å, Sc₂ at 1.5 Å, O₇ at 2.3 Å (the cut goes through a plane of O₈, and leaves it partly filled, with O)", "on_the_relaxed_bare_face": "each element's outermost atom lies at a depth of 0.0 Å for O and 1.2 Å for Sc", "note": "The lattice lengths are the unstrained crystal's, and the bare levels the strained film's.", "hse06_gap_eV": 5.69, "r2scan_rvv10_gap_without_spin_orbit_coupling_eV": 4.42, "spin_orbit_coupling_included": false, "bare_ionisation_energy_eV": 6.2, "bare_electron_affinity_eV": 0.51}, "fit": "1 cell of Sc₂O₃(100) on 9 of CaO₂(001), with [010] along [100], in 96.4 Å² and 322 atoms; the film is strained by −0.2% and −0.2% in the plane and +0.2% along its normal", "values": {"valence_offset_eV": 0.08, "conduction_offset_eV": 0.75, "work_of_separation_J_per_m2": 1.28, "shortest_distance_across_A": 2.07, "interface_dipole_eV": -0.16, "alignment": "between types I and II, as the two valence edges are nearly level"}, "standard_errors": {}, "definitions": {"valence_offset_eV": "The film's valence edge less the substrate's.", "conduction_offset_eV": "The film's conduction edge less the substrate's.", "work_of_separation_J_per_m2": "The energy to part the interface into two relaxed slabs, with the film still strained.", "shortest_distance_across_A": "The shortest distance between an atom of the substrate and one of the film.", "interface_dipole_eV": "How far joining raises the film's levels against the substrate's, from where a common vacuum level puts them."}, "search": ["the learned potential PET-MAD, with D3's dispersion, relaxed 32 placings of 2 pairs of endings, and has a work of separation of 1.34 J/m² for this one", "CaO₂ ends, before relaxing and in one cell of its face, in O, Ca at 0.8 Å, O at 1.5 Å", "Sc₂O₃ ends, before relaxing and in one cell of its face, in O, Sc₂ at 1.2 Å, Sc₂ at 1.5 Å, O₇ at 2.3 Å (the cut goes through a plane of O₈, and leaves it partly filled, with O)"], "other_endings": ["in the same DFT with Sc₂O₃ ending in O₂, Sc₂ at 1.2 Å, Sc₂ at 1.5 Å, O₆ at 2.3 Å (the cut goes through a plane of O₈, and leaves it partly filled, with O₂), which ranks 0.07 J/m² behind: valence offset −1.07 eV, conduction offset −0.40 eV, dipole +0.39 eV and work of separation 1.10 J/m², with a bare ionisation energy of 7.91 eV for Sc₂O₃ and Sc–O nearest across (its joined cell's furthest atom, of O, moved 1.82 Å; less sure, for a rearranged joined cell and the start of a reaction or of mixing)"], "bonding": "shortest distance across 2.07 Å (Sc–O, the film's atom first); contacts within 1.17 times their covalent radii and 0.7 Å of both atoms' shortest: Sc–O 5.2 per nm² at 2.07–2.24 Å, O–Ca 6.2 per nm² at 2.14–2.59 Å", "structure": {"cell_A": [[9.819, 0.0, 0.0], [0.0, 9.819, 0.0], [0.0, 0.0, 53.76]], "symbols": "O Ca O O Ca O O Ca O O Ca O O Ca O O Ca O O Ca O O Ca O O Ca O O Ca O O Ca O O Ca O O Ca O O Ca O O Ca O O Ca O O Ca O O Ca O O Ca O O Ca O O Ca O O Ca O O Ca O O Ca O O Ca O O Ca O O Ca O O Ca O O Ca O O Ca O O Ca O O Ca O O Ca O O Ca O O Ca O O Ca O O Ca O O Ca O O Ca O O Ca O O Ca O O Ca O O Ca O O Ca O O Ca O O Ca O O Ca O O Ca O O Ca O O Ca O O Ca O O Ca O O Ca O O Ca O O Sc Sc Sc Sc O O O O O O O O O O O Sc Sc Sc Sc Sc Sc Sc Sc O O O O O O O O O O O O Sc Sc Sc Sc Sc Sc Sc Sc O O O O O O O O O O O O Sc Sc Sc Sc Sc Sc Sc Sc O O O O O O O O O O O O Sc Sc Sc Sc Sc Sc Sc Sc O O O O O O O O O O O O Sc Sc Sc Sc Sc Sc Sc Sc O O O O O O O O O O O O Sc Sc Sc Sc Sc Sc Sc Sc O O O O O O O O O O O O Sc Sc Sc Sc Sc Sc Sc Sc O O O O O O O O O O O Sc Sc Sc Sc O", "substrate_atoms": 162, "positions_from_the_learned_potential_A": [[9.82, 9.81, 6.61], [1.63, 1.63, 7.43], [9.82, 9.81, 8.12], [1.62, 1.64, 9.97], [9.81, 0.0, 10.74], [1.64, 1.64, 11.47], [0.0, 0.0, 13.28], [1.64, 1.64, 14.04], [0.0, 0.0, 14.79], [1.64, 1.64, 16.6], [0.0, 0.0, 17.35], [1.64, 1.64, 18.1], [0.0, 0.0, 19.92], [1.65, 1.65, 20.67], [9.75, 9.76, 21.41], [1.57, 1.65, 23.18], [9.81, 9.81, 23.76], [1.62, 1.6, 24.69], [9.82, 3.26, 6.61], [1.63, 4.9, 7.43], [9.82, 3.27, 8.12], [1.62, 4.91, 9.97], [9.81, 3.27, 10.74], [1.64, 4.91, 11.47], [0.0, 3.27, 13.28], [1.64, 4.91, 14.04], [0.0, 3.27, 14.79], [1.64, 4.91, 16.6], [0.0, 3.27, 17.35], [1.64, 4.91, 18.1], [0.0, 3.27, 19.92], [1.7, 4.92, 20.82], [9.82, 3.28, 21.42], [1.56, 4.73, 23.27], [9.79, 3.24, 23.98], [1.82, 5.0, 24.72], [9.82, 6.54, 6.61], [1.63, 8.18, 7.43], [9.82, 6.54, 8.12], [1.62, 8.19, 9.97], [9.81, 6.55, 10.74], [1.64, 8.18, 11.47], [0.0, 6.55, 13.28], [1.64, 8.18, 14.04], [0.0, 6.55, 14.79], [1.64, 8.18, 16.6], [0.0, 6.55, 17.35], [1.64, 8.18, 18.1], [0.0, 6.55, 19.92], [1.66, 8.16, 20.51], [0.01, 6.6, 21.42], [1.68, 8.27, 23.66], [0.24, 6.48, 23.8], [1.52, 8.13, 25.14], [3.27, 9.81, 6.61], [4.91, 1.63, 7.43], [3.27, 9.81, 8.12], [4.9, 1.64, 9.97], [3.26, 0.0, 10.74], [4.91, 1.64, 11.47], [3.27, 0.0, 13.28], [4.91, 1.64, 14.04], [3.27, 0.0, 14.79], [4.91, 1.64, 16.6], [3.27, 0.0, 17.35], [4.91, 1.64, 18.1], [3.27, 0.0, 19.92], [4.92, 1.59, 20.74], [3.19, 9.76, 21.42], [4.69, 1.76, 23.21], [3.35, 0.02, 23.94], [4.96, 1.61, 24.68], [3.27, 3.26, 6.61], [4.91, 4.9, 7.43], [3.27, 3.27, 8.12], [4.9, 4.91, 9.97], [3.26, 3.27, 10.74], [4.91, 4.91, 11.47], [3.27, 3.27, 13.28], [4.91, 4.91, 14.04], [3.27, 3.27, 14.79], [4.91, 4.91, 16.6], [3.27, 3.27, 17.35], [4.91, 4.91, 18.1], [3.27, 3.27, 19.92], [4.89, 4.92, 20.46], [3.41, 3.29, 21.41], [4.84, 4.82, 23.73], [3.15, 3.27, 23.98], [5.46, 4.78, 25.07], [3.27, 6.54, 6.61], [4.91, 8.18, 7.43], [3.27, 6.54, 8.12], [4.9, 8.19, 9.97], [3.26, 6.55, 10.74], [4.91, 8.18, 11.47], [3.27, 6.55, 13.28], [4.91, 8.18, 14.04], [3.27, 6.55, 14.79], [4.91, 8.18, 16.6], [3.27, 6.55, 17.35], [4.91, 8.18, 18.1], [3.27, 6.55, 19.92], [4.9, 8.2, 20.8], [3.35, 6.54, 21.43], [5.21, 8.58, 23.38], [3.28, 6.88, 26.16], [4.76, 8.13, 24.74], [6.54, 9.81, 6.61], [8.18, 1.63, 7.43], [6.55, 9.81, 8.12], [8.17, 1.64, 9.97], [6.54, 0.0, 10.74], [8.18, 1.64, 11.47], [6.55, 0.0, 13.28], [8.18, 1.64, 14.04], [6.55, 0.0, 14.79], [8.18, 1.64, 16.6], [6.55, 0.0, 17.35], [8.18, 1.64, 18.1], [6.55, 0.0, 19.92], [8.18, 1.63, 20.53], [6.6, 9.81, 21.42], [8.07, 1.54, 23.7], [6.63, 9.57, 25.03], [7.93, 2.24, 25.01], [6.54, 3.26, 6.61], [8.18, 4.9, 7.43], [6.55, 3.27, 8.12], [8.17, 4.91, 9.97], [6.54, 3.27, 10.74], [8.18, 4.91, 11.47], [6.55, 3.27, 13.28], [8.18, 4.91, 14.04], [6.55, 3.27, 14.79], [8.18, 4.91, 16.6], [6.55, 3.27, 17.35], [8.18, 4.91, 18.1], [6.55, 3.27, 19.92], [8.23, 4.91, 20.55], [6.65, 3.32, 21.4], [8.12, 4.96, 23.6], [6.44, 3.16, 23.65], [8.7, 4.97, 24.98], [6.54, 6.54, 6.61], [8.18, 8.18, 7.43], [6.55, 6.54, 8.12], [8.17, 8.19, 9.97], [6.54, 6.55, 10.74], [8.18, 8.18, 11.47], [6.55, 6.55, 13.28], [8.18, 8.18, 14.04], [6.55, 6.55, 14.79], [8.18, 8.18, 16.6], [6.55, 6.55, 17.35], [8.18, 8.18, 18.1], [6.55, 6.55, 19.92], [8.16, 8.19, 20.53], [6.61, 6.5, 21.41], [8.21, 7.98, 23.81], [6.28, 6.59, 23.68], [7.71, 7.53, 25.13], [1.95, 3.09, 47.15], [3.0, 6.92, 45.96], [3.14, 2.12, 45.98], [5.79, 9.07, 45.63], [0.75, 3.84, 45.77], [3.99, 0.32, 45.43], [9.14, 2.6, 45.08], [2.38, 5.34, 45.17], [7.19, 7.82, 45.14], [1.76, 7.99, 45.04], [4.51, 3.05, 44.98], [6.62, 4.9, 44.95], [9.55, 5.26, 44.69], [6.72, 0.48, 44.53], [1.92, 2.74, 44.49], [4.52, 7.58, 44.93], [3.31, 4.14, 43.68], [8.04, 4.06, 43.97], [7.97, 8.9, 43.64], [3.11, 9.04, 43.75], [6.11, 6.39, 43.93], [0.35, 1.79, 43.58], [5.35, 1.73, 43.7], [0.98, 6.45, 43.74], [6.83, 2.68, 42.76], [9.37, 7.58, 42.79], [4.52, 5.55, 42.8], [1.9, 0.56, 42.82], [6.7, 8.05, 42.43], [4.55, 0.12, 42.52], [1.84, 5.03, 42.45], [9.48, 3.18, 42.38], [2.26, 7.73, 42.38], [7.21, 5.37, 42.37], [4.18, 2.84, 42.29], [9.05, 0.45, 42.46], [0.74, 8.98, 41.64], [5.72, 4.15, 41.63], [8.09, 2.01, 41.28], [3.21, 1.3, 41.28], [3.21, 6.22, 41.3], [8.08, 6.86, 41.28], [0.75, 4.11, 40.92], [5.64, 9.0, 40.94], [9.05, 5.39, 40.23], [4.14, 7.72, 40.22], [7.17, 0.48, 40.22], [2.26, 2.82, 40.23], [4.6, 5.05, 40.12], [6.72, 3.16, 40.12], [9.5, 8.08, 40.12], [1.82, 0.13, 40.12], [4.49, 0.58, 39.77], [1.91, 5.49, 39.77], [6.83, 7.62, 39.77], [9.4, 2.71, 39.77], [8.11, 9.01, 38.83], [3.2, 9.01, 38.83], [3.2, 4.1, 38.83], [8.11, 4.1, 38.83], [1.1, 1.65, 38.83], [5.3, 6.56, 38.83], [0.4, 6.56, 38.83], [6.01, 1.65, 38.83], [1.92, 7.62, 37.89], [4.49, 2.71, 37.89], [9.4, 0.58, 37.89], [6.82, 5.49, 37.89], [1.81, 3.16, 37.54], [9.51, 5.05, 37.54], [6.73, 0.13, 37.53], [4.59, 8.08, 37.53], [7.17, 2.82, 37.43], [2.26, 0.48, 37.43], [9.05, 7.72, 37.43], [4.14, 5.38, 37.43], [5.66, 4.1, 36.71], [0.75, 9.01, 36.71], [3.2, 6.91, 36.36], [8.11, 6.21, 36.36], [8.11, 1.3, 36.36], [3.2, 2.0, 36.36], [5.66, 9.01, 36.01], [0.75, 4.1, 36.01], [4.14, 0.48, 35.3], [9.05, 2.81, 35.29], [2.26, 5.39, 35.29], [7.17, 7.73, 35.29], [9.51, 0.14, 35.19], [1.81, 8.07, 35.19], [4.59, 3.17, 35.19], [6.73, 5.04, 35.19], [9.4, 5.49, 34.84], [6.82, 0.58, 34.84], [1.92, 2.71, 34.84], [4.49, 7.62, 34.84], [3.2, 4.1, 33.9], [8.11, 4.1, 33.9], [8.11, 9.01, 33.9], [3.2, 9.01, 33.9], [6.01, 6.55, 33.9], [0.4, 1.65, 33.9], [5.31, 1.65, 33.9], [1.1, 6.56, 33.9], [6.83, 2.71, 32.96], [9.4, 7.62, 32.95], [4.49, 5.49, 32.96], [1.91, 0.58, 32.96], [6.72, 8.07, 32.61], [4.6, 0.14, 32.61], [1.82, 5.04, 32.6], [9.5, 3.17, 32.6], [2.26, 7.73, 32.5], [7.17, 5.39, 32.5], [4.14, 2.81, 32.5], [9.05, 0.48, 32.5], [0.73, 8.99, 31.79], [5.68, 4.11, 31.8], [8.1, 1.99, 31.41], [3.24, 1.27, 31.43], [3.22, 6.25, 31.44], [8.11, 6.92, 31.43], [0.76, 4.11, 31.08], [5.62, 9.0, 31.07], [9.08, 5.4, 30.43], [4.12, 7.75, 30.34], [7.13, 0.47, 30.37], [2.28, 2.81, 30.28], [4.64, 5.08, 30.29], [6.73, 3.17, 30.28], [9.48, 8.08, 30.29], [1.87, 0.07, 30.33], [4.49, 0.6, 29.92], [1.95, 5.5, 29.94], [6.79, 7.58, 29.93], [9.42, 2.74, 29.89], [8.01, 8.96, 28.98], [3.26, 9.02, 28.77], [3.37, 4.16, 29.1], [8.15, 4.16, 29.03], [1.17, 1.46, 29.13], [5.24, 6.68, 28.86], [0.46, 6.59, 28.97], [5.97, 1.65, 28.95], [1.86, 7.67, 27.93], [4.53, 2.82, 28.12], [9.43, 0.51, 28.34], [6.76, 5.56, 27.85], [9.51, 5.07, 27.77], [6.82, 0.29, 27.59], [4.59, 8.07, 27.66], [7.2, 2.97, 27.62], [2.15, 0.55, 27.65], [9.0, 7.71, 27.66], [4.05, 5.34, 27.62], [5.55, 4.1, 27.01], [0.68, 9.09, 26.94], [8.26, 6.16, 26.66], [8.31, 1.41, 26.92], [9.07, 0.04, 25.77]], "relaxed_positions_A": [[9.82, 9.81, 6.61], [1.63, 1.63, 7.43], [9.82, 9.81, 8.12], [1.62, 1.64, 9.97], [9.81, 0.0, 10.74], [1.64, 1.64, 11.47], [0.0, 0.0, 13.28], [1.64, 1.64, 14.04], [0.0, 0.0, 14.79], [1.64, 1.64, 16.6], [0.0, 0.0, 17.35], [1.64, 1.64, 18.1], [0.0, 0.0, 19.92], [1.66, 1.65, 20.75], [9.76, 9.77, 21.4], [1.58, 1.68, 23.16], [9.83, 9.81, 23.74], [1.64, 1.57, 24.65], [9.82, 3.26, 6.61], [1.63, 4.9, 7.43], [9.82, 3.27, 8.12], [1.62, 4.91, 9.97], [9.81, 3.27, 10.74], [1.64, 4.91, 11.47], [0.0, 3.27, 13.28], [1.64, 4.91, 14.04], [0.0, 3.27, 14.79], [1.64, 4.91, 16.6], [0.0, 3.27, 17.35], [1.64, 4.91, 18.1], [0.0, 3.27, 19.92], [1.7, 4.92, 20.89], [9.8, 3.27, 21.42], [1.53, 4.73, 23.27], [9.79, 3.22, 24.02], [1.78, 4.97, 24.73], [9.82, 6.54, 6.61], [1.63, 8.18, 7.43], [9.82, 6.54, 8.12], [1.62, 8.19, 9.97], [9.81, 6.55, 10.74], [1.64, 8.18, 11.47], [0.0, 6.55, 13.28], [1.64, 8.18, 14.04], [0.0, 6.55, 14.79], [1.64, 8.18, 16.6], [0.0, 6.55, 17.35], [1.64, 8.18, 18.1], [0.0, 6.55, 19.92], [1.67, 8.16, 20.54], [-0.01, 6.61, 21.41], [1.69, 8.25, 23.58], [0.22, 6.49, 23.83], [1.55, 8.16, 25.07], [3.27, 9.81, 6.61], [4.91, 1.63, 7.43], [3.27, 9.81, 8.12], [4.9, 1.64, 9.97], [3.26, 0.0, 10.74], [4.91, 1.64, 11.47], [3.27, 0.0, 13.28], [4.91, 1.64, 14.04], [3.27, 0.0, 14.79], [4.91, 1.64, 16.6], [3.27, 0.0, 17.35], [4.91, 1.64, 18.1], [3.27, 0.0, 19.92], [4.92, 1.59, 20.79], [3.19, 9.76, 21.41], [4.66, 1.75, 23.2], [3.36, -0.01, 23.97], [4.96, 1.61, 24.66], [3.27, 3.26, 6.61], [4.91, 4.9, 7.43], [3.27, 3.27, 8.12], [4.9, 4.91, 9.97], [3.26, 3.27, 10.74], [4.91, 4.91, 11.47], [3.27, 3.27, 13.28], [4.91, 4.91, 14.04], [3.27, 3.27, 14.79], [4.91, 4.91, 16.6], [3.27, 3.27, 17.35], [4.91, 4.91, 18.1], [3.27, 3.27, 19.92], [4.9, 4.92, 20.48], [3.41, 3.3, 21.41], [4.83, 4.81, 23.65], [3.16, 3.28, 24.01], [5.41, 4.76, 25.01], [3.27, 6.54, 6.61], [4.91, 8.18, 7.43], [3.27, 6.54, 8.12], [4.9, 8.19, 9.97], [3.26, 6.55, 10.74], [4.91, 8.18, 11.47], [3.27, 6.55, 13.28], [4.91, 8.18, 14.04], [3.27, 6.55, 14.79], [4.91, 8.18, 16.6], [3.27, 6.55, 17.35], [4.91, 8.18, 18.1], [3.27, 6.55, 19.92], [4.91, 8.21, 20.87], [3.33, 6.54, 21.42], [5.22, 8.57, 23.35], [3.28, 6.89, 26.15], [4.81, 8.11, 24.72], [6.54, 9.81, 6.61], [8.18, 1.63, 7.43], [6.55, 9.81, 8.12], [8.17, 1.64, 9.97], [6.54, 0.0, 10.74], [8.18, 1.64, 11.47], [6.55, 0.0, 13.28], [8.18, 1.64, 14.04], [6.55, 0.0, 14.79], [8.18, 1.64, 16.6], [6.55, 0.0, 17.35], [8.18, 1.64, 18.1], [6.55, 0.0, 19.92], [8.18, 1.63, 20.56], [6.61, 9.83, 21.42], [8.08, 1.54, 23.66], [6.67, 9.57, 25.03], [7.91, 2.22, 24.98], [6.54, 3.26, 6.61], [8.18, 4.9, 7.43], [6.55, 3.27, 8.12], [8.17, 4.91, 9.97], [6.54, 3.27, 10.74], [8.18, 4.91, 11.47], [6.55, 3.27, 13.28], [8.18, 4.91, 14.04], [6.55, 3.27, 14.79], [8.18, 4.91, 16.6], [6.55, 3.27, 17.35], [8.18, 4.91, 18.1], [6.55, 3.27, 19.92], [8.24, 4.91, 20.59], [6.64, 3.32, 21.39], [8.11, 4.94, 23.57], [6.43, 3.14, 23.63], [8.66, 4.95, 24.96], [6.54, 6.54, 6.61], [8.18, 8.18, 7.43], [6.55, 6.54, 8.12], [8.17, 8.19, 9.97], [6.54, 6.55, 10.74], [8.18, 8.18, 11.47], [6.55, 6.55, 13.28], [8.18, 8.18, 14.04], [6.55, 6.55, 14.79], [8.18, 8.18, 16.6], [6.55, 6.55, 17.35], [8.18, 8.18, 18.1], [6.55, 6.55, 19.92], [8.15, 8.19, 20.56], [6.59, 6.48, 21.4], [8.21, 8.0, 23.72], [6.29, 6.57, 23.68], [7.79, 7.52, 25.06], [1.95, 3.09, 47.12], [3.01, 6.92, 45.92], [3.15, 2.13, 45.95], [5.79, 9.07, 45.6], [0.75, 3.84, 45.74], [3.99, 0.32, 45.39], [9.14, 2.6, 45.05], [2.39, 5.34, 45.14], [7.2, 7.82, 45.11], [1.77, 7.99, 45.01], [4.52, 3.05, 44.95], [6.63, 4.9, 44.92], [9.56, 5.27, 44.66], [6.72, 0.48, 44.5], [1.93, 2.74, 44.46], [4.53, 7.58, 44.9], [3.32, 4.14, 43.65], [8.05, 4.07, 43.94], [7.98, 8.9, 43.6], [3.12, 9.04, 43.72], [6.12, 6.39, 43.9], [0.36, 1.8, 43.55], [5.35, 1.73, 43.66], [0.98, 6.45, 43.71], [6.83, 2.68, 42.73], [9.38, 7.58, 42.76], [4.52, 5.55, 42.76], [1.9, 0.56, 42.79], [6.7, 8.05, 42.4], [4.55, 0.12, 42.49], [1.84, 5.04, 42.41], [9.48, 3.18, 42.35], [2.26, 7.73, 42.35], [7.22, 5.37, 42.34], [4.18, 2.84, 42.26], [9.06, 0.45, 42.43], [0.75, 8.98, 41.61], [5.72, 4.15, 41.6], [8.09, 2.01, 41.25], [3.21, 1.3, 41.25], [3.21, 6.22, 41.27], [8.09, 6.86, 41.25], [0.75, 4.12, 40.89], [5.64, 9.0, 40.91], [9.05, 5.39, 40.2], [4.14, 7.72, 40.19], [7.18, 0.48, 40.19], [2.27, 2.82, 40.19], [4.6, 5.05, 40.09], [6.72, 3.16, 40.09], [9.5, 8.08, 40.09], [1.82, 0.13, 40.09], [4.49, 0.58, 39.74], [1.92, 5.5, 39.74], [6.83, 7.62, 39.74], [9.4, 2.71, 39.74], [8.11, 9.02, 38.8], [3.2, 9.02, 38.8], [3.21, 4.1, 38.8], [8.12, 4.1, 38.8], [1.1, 1.65, 38.8], [5.31, 6.56, 38.8], [0.4, 6.56, 38.8], [6.01, 1.65, 38.8], [1.92, 7.62, 37.86], [4.49, 2.71, 37.85], [9.4, 0.58, 37.86], [6.83, 5.5, 37.86], [1.81, 3.16, 37.51], [9.51, 5.05, 37.51], [6.73, 0.13, 37.5], [4.59, 8.08, 37.5], [7.18, 2.82, 37.4], [2.27, 0.48, 37.4], [9.05, 7.72, 37.4], [4.14, 5.39, 37.4], [5.66, 4.1, 36.68], [0.75, 9.01, 36.68], [3.2, 6.91, 36.33], [8.11, 6.21, 36.33], [8.11, 1.3, 36.33], [3.21, 2.0, 36.33], [5.66, 9.01, 35.98], [0.75, 4.1, 35.98], [4.14, 0.48, 35.26], [9.05, 2.82, 35.26], [2.27, 5.39, 35.26], [7.18, 7.73, 35.26], [9.51, 0.14, 35.16], [1.81, 8.07, 35.16], [4.59, 3.17, 35.16], [6.73, 5.04, 35.16], [9.4, 5.49, 34.81], [6.83, 0.59, 34.81], [1.92, 2.71, 34.81], [4.49, 7.62, 34.81], [3.21, 4.11, 33.87], [8.11, 4.11, 33.86], [8.12, 9.01, 33.87], [3.21, 9.01, 33.87], [6.01, 6.56, 33.87], [0.4, 1.65, 33.86], [5.31, 1.65, 33.87], [1.1, 6.56, 33.87], [6.83, 2.71, 32.92], [9.4, 7.62, 32.92], [4.49, 5.49, 32.92], [1.92, 0.59, 32.93], [6.72, 8.07, 32.57], [4.6, 0.14, 32.58], [1.82, 5.04, 32.57], [9.5, 3.17, 32.57], [2.27, 7.73, 32.47], [7.17, 5.39, 32.47], [4.14, 2.81, 32.47], [9.05, 0.48, 32.47], [0.74, 9.0, 31.77], [5.68, 4.11, 31.77], [8.11, 1.99, 31.39], [3.24, 1.27, 31.41], [3.22, 6.25, 31.41], [8.11, 6.92, 31.41], [0.76, 4.12, 31.05], [5.63, 9.0, 31.04], [9.08, 5.4, 30.39], [4.11, 7.75, 30.3], [7.14, 0.47, 30.34], [2.28, 2.81, 30.24], [4.64, 5.08, 30.26], [6.73, 3.18, 30.25], [9.48, 8.08, 30.25], [1.87, 0.07, 30.29], [4.49, 0.6, 29.88], [1.95, 5.5, 29.91], [6.79, 7.58, 29.89], [9.41, 2.74, 29.85], [8.03, 8.96, 28.96], [3.26, 9.03, 28.74], [3.36, 4.17, 29.07], [8.14, 4.16, 29.0], [1.17, 1.47, 29.1], [5.24, 6.67, 28.84], [0.46, 6.59, 28.94], [5.97, 1.65, 28.92], [1.85, 7.67, 27.89], [4.54, 2.83, 28.09], [9.44, 0.5, 28.3], [6.76, 5.55, 27.83], [9.51, 5.08, 27.72], [6.83, 0.29, 27.56], [4.6, 8.07, 27.62], [7.21, 2.97, 27.58], [2.16, 0.57, 27.6], [8.99, 7.71, 27.62], [4.04, 5.34, 27.58], [5.55, 4.1, 26.97], [0.68, 9.1, 26.92], [8.25, 6.16, 26.64], [8.31, 1.42, 26.91], [9.07, 0.04, 25.74]], "largest_force_eV_per_A": 0.045}, "notes_on_the_results": {"warnings": ["Sc₂O₃'s bare levels, and so the dipole, are those of its partly filled plane, and may be far from a real surface's. So may the line-up, where the crystals hardly bond.", "The joined cell has rearranged, moving an atom of Ca in CaO₂ by 2.2 Å, and another search could end elsewhere.", "The crystals have begun to react or mix, and the values include that. These atoms have lost at least half of their shortest bonds to their own crystal, and are bonded to the other: 1 Ca of CaO₂ (from O to O).", "The comparison with measurements had no search of the whole zone, and took every spin–orbit shift from r²SCAN, so it doesn't test how the edges of CaO₂ are found here."]}, "run_times": ["structure search with the learned potential PET-MAD and D3 (322 atoms): 833 s on 16 vCPUs (Intel Xeon).", "r²SCAN+rVV10 potentials and edges of a bulk crystal in our DFT code, 2 runs (3 to 40 atoms): 4 to 10 s each on 16 vCPUs (AMD EPYC, Intel Xeon).", "HSE06 band edges of a bulk crystal in our DFT code (3 atoms): 6 s on 16 vCPUs (AMD EPYC).", "HSE06 band edges of a bulk crystal in our DFT code (40 atoms): 41 s on 60 vCPUs (AMD EPYC).", "r²SCAN+rVV10 relaxation of a slab in our DFT code, 5 runs (160 to 322 atoms): 161 to 2,004 s each on 16 vCPUs (AMD EPYC).", "r²SCAN+rVV10 single point of a slab in our DFT code, 5 runs (160 to 322 atoms): 87 to 443 s each on 16 vCPUs (AMD EPYC).", "HSE06 band edges of CaO₂, at listed points and over the zone, in our DFT code (3 atoms): 11 s on 16 vCPUs (AMD EPYC).", "HSE06 band edges of Sc₂O₃, at listed points and over the zone, in our DFT code (40 atoms): 25 s on 16 vCPUs (AMD EPYC)."]}